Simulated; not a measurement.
{"formula": "Y3Ni4Ge4", "space_group": "Immm", "property": "plasma frequency and Fermi velocity", "method": {"name": "r²SCAN", "program": "The DFT code and BoltzTraP2 26.3.1", "known_error": "In our tests on 28 metals, its plasma frequencies missed the measured ones by 13% in the median and were mostly too high, most of all in the magnets Fe and FeSn, at 1.7 and 2.6 times the measured."}, "notes": ["BoltzTraP2 interpolated the bands from 1296 irreducible k-points. The sums over the Fermi surface are at 300 K, without spin–orbit coupling. The plasma frequency is Drude's, unscreened. All electrons are taken to have one mean free path λ, which isn't calculated. Correlations that make electrons heavier are left out."], "values": {"plasma_frequency_eV": 3.79, "rms_fermi_velocity_1e5_m_per_s": 3.92, "resistivity_times_mean_free_path_1e-16_ohm_m2": 14.2, "lowest_plasma_frequency_eV": 3.13, "highest_plasma_frequency_eV": 4.29, "resistivity_times_mean_free_path_along_best_axis_1e-16_ohm_m2": 10.5, "resistivity_times_mean_free_path_along_worst_axis_1e-16_ohm_m2": 24.0}, "structure": {"cell": {"a": 3.982, "b": 4.083, "c": 23.499}, "sites": [["Y", "2a", 0, 0, 0], ["Y", "4j", 0.5, 0, 0.3506], ["Ni", "4i", 0, 0, 0.2498], ["Ni", "4j", 0.5, 0, 0.0979], ["Ge", "4i", 0, 0, 0.4468], ["Ge", "4j", 0.5, 0, 0.1967]], "relaxed_in": "r²SCAN", "starting_structure": "a guess, made by putting other elements into another crystal's structure, and relaxing or resizing it with learned potentials"}, "ground_state": {"method": "r²SCAN", "program": "dft", "energy_above_hull_meV_per_atom": 8, "magnetic_order": "none"}, "notes_on_the_results": {"notes": ["The plasma frequency is 4.29 eV along a, 3.86 along b and 3.13 along c, with a root mean square of 3.79. On their own k-mesh, these sums have 0.62 states per eV and atom at the Fermi level.", "The resistivity times λ is 10.5 × 10⁻¹⁶ Ω m² along a, 13.5 along b and 24.0 along c, with a harmonic mean of 14.2."]}, "run_times": {"this_property": ["r²SCAN single point with band energies, 8 runs (11 atoms, 240 k-points): from 12 s (bands at 86 k-points) to 26 s (bands at 648 k-points) on 16 vCPUs (AMD EPYC), summing to 2.8 min.", "BoltzTraP2, band interpolation and Boltzmann transport, 4 runs (11 atoms, 9 bands): from 5 s (86 irreducible k-points) to 15 s (1,296 irreducible k-points) on 4 vCPUs (AMD EPYC), summing to 33 s.", "Together these used 48 vCPU-minutes."]}}